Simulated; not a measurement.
{"what": "One O atom of 5 eV hits bare W(110), along the normal, as an ion from a plasma would", "aimed_at": "a point 0.1 Å from the highest W atom", "series": "Other records change one of the energy, the projectile, the angle, the aim and the surface.", "method": "Born–Oppenheimer dynamics on r²SCAN forces from plane-wave PAW DFT in VASP, at a cutoff of 400 eV, with the PAW files W_sv_GW and O_GW_new, the Γ point, Gaussian smearing of 0.2 eV and no dipole correction. Our script moved the atoms by velocity Verlet, with a varying time step. The slab was relaxed in r²SCAN, to forces of 0.03 eV/Å, and starts at rest, with no thermal or zero-point motion. The O arrives as a neutral atom with 5 eV far from the surface, and stands for an ion that has been neutralised on its way in. It starts 1.0 Å beyond a bond's length, without spin, which the metal would soon quench, and at the speed that gives the total energy of the spin-polarised atom far away. The atoms at the slab's back are on weak springs, with friction and a mass of at least 16 daltons, so that they take up the shock as a deep solid would. Atoms over 5.4 Å to the side of the first contact have a weaker friction, which takes up what would have spread sideways, unless the projectile has touched them or they're off their sites. Spin-polarised states are tried as atoms come loose, but only for H and for those with two or more unpaired electrons when free, and not always for fast ones, which can be taken out from 1 Å beyond a bond's length. If a trial's state is lower, and the atom or group that gains the moment is loose, that gets the difference back as motion, having been pulled back by too high a state. Otherwise the difference is lost. Whatever comes clear of the slab is taken out of the cell, and its energy is corrected for the rest of its way by calculating it and the slab apart. The run ends 60 fs after the last atom had 1 eV or was on its way out, or at a limit of time or steps. It goes on for up to 510 fs after the hardest collision while a halogen, or a projectile heavier than He, is driven in and most of the energy is potential, since it may then rebound. If a bond has changed, an atom other than H is over 2 Å from its place, or the slab has gained or lost an atom, it's then relaxed with its back held, which is a sudden quench.", "surface": "The slab was cut from the bulk crystal, with 5 atomic layers. The lowest 2 are held at the bulk's places. For this impact it was repeated sideways, to 2.17 times the area. The cell is W₁₃₀, over 184 Å², and 8.9 Å thick. Here only 26 atoms count as its back, and the rest are free.", "known_errors": "This is one trajectory, and no yield or mean. The first collision changes smoothly with the aim and the energy, but what leaves and what damage stays can change wholly with a shift of a few tenths of an Å, as a real surface's vibrations would bring. The surface is undamaged, where one under a plasma is soon disordered. The electrons stay in their ground state, so an ion's neutralisation energy and any heating of the electrons are left out. The usual cells' sizes and frictions were tested with the learned potential NEP89 and a ZBL repulsion, on 780 impacts of Ar at 25 to 75 eV on 13 surfaces, against cells of about 800 to 1,500 atoms, which for the amorphous ones were wider but no deeper. The projectile's fate was the same in 97%, and the energy that it kept differed by a mean 0.4% of the impact's. Where either cell lost an atom off its top, both lost as many in about 70%. The counts of broken bonds differed by 28% of their mean. This sort of impact hasn't been checked against measurements.", "doubts": ["Some of these results are doubtful; see the notes after them."], "depths": "Depths count down from the host's top, which is the highest atom of its own elements in the slab at rest, outside any loose molecule, and are negative above that. Bonds are judged by distance.", "first_atoms_near_the_line_of_flight_in_r²SCAN": [{"atom": "W", "depth_Å": 0.0, "off_the_line_by_Å": 0.1, "bonded_to": "10 W", "its_shortest_bond_Å": 2.67, "Bader_charge_e": -0.06}, {"atom": "W", "depth_Å": 2.15, "off_the_line_by_Å": 1.48, "bonded_to": "14 W", "its_shortest_bond_Å": 2.67, "Bader_charge_e": 0.05}, {"atom": "W", "depth_Å": 2.15, "off_the_line_by_Å": 1.68, "bonded_to": "14 W", "its_shortest_bond_Å": 2.67, "Bader_charge_e": 0.05}, {"atom": "W", "depth_Å": 4.4, "off_the_line_by_Å": 0.1, "bonded_to": "14 W", "its_shortest_bond_Å": 2.74, "Bader_charge_e": 0.01}], "outcome_in_r²SCAN": "The O is reflected, and keeps 4.19 eV (83.8% of its energy). Nothing else leaves within 110 fs. No bond is left broken or new.", "the_trajectory_in_r²SCAN": {"fs": 110, "steps": 58, "the_projectile's_greatest_depth_Å": -1.34, "its_closest_approaches_Å": {"W": 1.31}, "what_came_clear": [{"what": "O", "through": "the top", "clear_after_fs": 46, "kinetic_energy_far_away_eV": 4.19, "degrees_from_the_normal": 12, "turned_by_degrees": 168, "cost_of_the_rest_of_its_way_when_taken_out_eV": -0.56}], "greatest_kinetic_energy_of_one_of_the_slab's_atoms_eV": {"W": {"in_the_trajectory": 1.27, "from_a_head-on_collision_of_two_free_atoms": 1.47}}, "where_the_energy_is_at_the_end_eV": {"the_motion_of_all_that_left": 4.19, "the_motion_of_all_that_stayed": 0.18, "potential_energy": 0.55, "taken_up_by_friction": 0.01, "lost_by_the_total's_error": 0.06}, "some_steps": {"columns": ["fs", "the projectile's depth, Å", "its kinetic energy, eV", "its nearest atom, Å", "the slab's kinetic energy, eV", "the potential energy, eV"], "rows": [[1.2, -3.21, 4.58, "W 3.21", 0.0, 0.41], [9.1, -2.57, 6.53, "W 2.57", 0.02, -1.55], [15.6, -1.93, 9.61, "W 1.91", 0.13, -4.85], [22.8, -1.34, 0.05, "W 1.31", 0.22, 4.78], [24.6, -1.41, 3.44, "W 1.39", 0.84, 0.63], [31.2, -2.03, 7.71, "W 2.10", 1.16, -3.92], [38.4, -2.64, 4.95, "W 2.78", 0.77, -0.73], [79.5, null, null, null, 0.17, 0.58]]}}, "the_hardest_collision": {"about": "The step with the greatest force on the projectile, before anything had left. Its potential energy counts from the slab at rest and the projectile far away, and is a single point in each method on r²SCAN's structures. ", "fs": 22.8, "depth_Å": -1.34, "nearest_atom": "W", "distance_Å": 1.31, "r²SCAN_force_eV_per_Å": 64.9, "the_projectile's_kinetic_energy_eV": 0.05, "potential_energy_eV": {"r²SCAN": 4.78, "r²SCAN+rVV10": 4.7, "PBEsol": 4.12, "RPBE": 5.43}, "the_methods'_spread": "1.31 eV, which is 26% of the impact's energy", "potential_energy_in_tests_eV": {"r²SCAN with a cutoff of 600 eV": 4.65}}, "starting_structure": {"about": "36 atoms at and beneath the first contact, relaxed in r²SCAN. All places are in Cartesian Å, with x and y from the aim, and z from the host's top. The line of flight crosses x = y = 0 at z = 0.00.", "cell": [[8.579, -10.784, 0.0], [13.821, 4.044, 0.0], [0.0, 0.0, 22.9]], "atoms": ["W -0.09 -0.03 0.00", "W 2.29 -1.38 0.00", "W 0.38 2.66 0.00", "W -0.57 -2.73 0.00", "W -2.48 1.31 0.00", "W 2.77 1.31 0.00", "W -2.95 -1.38 0.00", "W 1.81 -4.08 0.00", "W -2.00 4.01 0.00", "W 5.15 -0.03 0.00", "W 3.24 4.01 0.00", "W -3.43 -4.08 0.00", "W -5.34 -0.03 0.00", "W 4.67 -2.73 0.00", "W 0.86 5.36 0.00", "W 1.34 0.64 -2.15", "W -1.52 -0.71 -2.15", "W 0.86 -2.06 -2.15", "W -1.05 1.99 -2.15", "W 3.72 -0.71 -2.15", "W 1.81 3.34 -2.15", "W -2.00 -3.40 -2.15", "W -3.91 0.64 -2.15", "W 4.20 1.99 -2.15", "W 3.24 -3.40 -2.15", "W -0.57 4.68 -2.15", "W 0.38 -4.75 -2.15", "W -3.43 3.34 -2.15", "W -4.38 -2.06 -2.15", "W -0.09 -0.03 -4.40", "W 2.29 -1.38 -4.40", "W 0.38 2.66 -4.40", "W -0.57 -2.73 -4.40", "W -2.48 1.31 -4.40", "W 2.77 1.31 -4.40", "W -2.95 -1.38 -4.40"]}, "notes_on_the_results": {"doubts": ["The total energy fell by up to 0.17 eV (3% of the impact's energy). By the end it was only 0.06 eV off.", "At its start the potential energy was already 0.57 eV (11% of the impact's energy) above that of the slab and the projectile apart, as it lacked its spin."]}, "run_times": ["r²SCAN relaxation in VASP, 2 runs (130 atoms): 6,508 to 8,967 s each on 32 vCPUs (AMD EPYC).", "single points of a free atom or molecule in VASP, in several spin states (r²SCAN), 2 runs (1 atoms): 46 to 85 s each on 16 vCPUs (AMD EPYC).", "a leg of a r²SCAN trajectory in VASP, 2 runs (131 atoms): 7,975 to 12,221 s each on 32 vCPUs (Intel Xeon).", "single points in VASP (r²SCAN, r²SCAN+rVV10, PBEsol, RPBE), 2 runs (130 to 131 atoms): 1,410 to 1,585 s each on 32 vCPUs (AMD EPYC, Intel Xeon).", "single points of a free atom or molecule in VASP, in several spin states (r²SCAN, r²SCAN+rVV10, PBEsol, RPBE) (1 atoms): 234 s on 16 vCPUs (AMD EPYC).", "r²SCAN single point in VASP, with Bader's charges by critic2 (130 atoms): 938 s on 32 vCPUs (AMD EPYC).", "single point in VASP (r²SCAN), 2 runs (130 to 131 atoms): 2,115 to 2,807 s each on 32 vCPUs (Intel Xeon)."]}